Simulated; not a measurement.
{"subject": "Diffusion of Cu's own atoms along the Σ13 (431)[-111] symmetric tilt boundary of Cu (fcc)", "series": ["Solutes and the host's own atoms diffusing along the Σ13 (431)[-111] symmetric tilt boundary of Cu (fcc), in which the moving element changes", "Diffusion of the host's own atoms along grain boundaries of Cu (fcc), in which the boundary changes", "Diffusion of the host's own atoms along the Σ13 (431)[-111] symmetric tilt boundary of metals, in which the host changes"], "method": "Plane-wave PAW r²SCAN, at a cutoff of 450 eV, with no spin–orbit coupling, zero-point energy, tunnelling or entropy. The periodic cell has 204 sites and one defect, 9.8 Å from its images. Its size is fixed, as are the atoms at its second boundary, 12.2 Å away. The perfect crystal's cell has 108 sites, and meshes that are about as dense. A learned potential proposed the defect's forms and the hops between them, some of several atoms at once, within about 4.5 Å of the boundary. An optimiser of ours then relaxed on r²SCAN's forces the forms that might be lowest, and the forms and saddles of the lowest routes, aiming at 0.03 eV/Å, on 4 k-points and with a Gaussian smearing of 0.25 eV. Those runs had no spin. Each relaxed hop was traced from end to end, in steps that move no atom by more than about 1 Å, so a short one may have no points but its ends and its top. No frequencies were calculated. Each energy is a single point on 25 k-points, with a search for lower electronic states, extrapolated from a smearing of 0.15 eV. There the program solves a few k-points and interpolates to the rest, and the search's trials take a coarser mesh. The other methods are such single points on r²SCAN's deciding structures, on 25 k-points, scaled to their own volume of Cu: PBEsol (360 eV, lengths × 0.9964) and RPBE (360 eV, lengths × 1.0269). Lengths, charges and moments are r²SCAN's. A route is a chain of hops that carries the defect on without end, at least partly along the named direction, and its migration barrier is its highest point over that defect's lowest form. An activation energy adds the cost of forming that defect, with the host's atoms taken from or given to the perfect crystal.", "known_errors": "In random cases without a gap, a second search, twice as hard and on another potential, changed the easiest direction's value by 0.03 eV on average (2% of the mean value), and by over 0.1 eV in 4 of 32, and the other direction's by 0.02 eV on average (1% of the mean value), and by over 0.1 eV in 3 of 32. In tests, mostly of metals' grain boundaries, a new search in a cell of about twice the area changed the easiest direction's value by 0.15 eV on average (8% of the mean value), and by over 0.1 eV in 7 of 12, and the other direction's by 0.13 eV on average (6% of the mean value), and by over 0.1 eV in 3 of 11. One ordered boundary or interface at 0 K isn't a real one, which is more disordered and has many routes.", "lab_check": "This sort missed its lab check, of activation energies in metals. Differences between guests in one metal were off by 0.41 eV, or 148% of their measured size. Differences between metals' self-diffusion were off by 0.50 eV, or 54% of their measured size. Most guests' measurements are of the triple product, which includes segregation, and were compared with the route's top over the guest in the perfect crystal. The median of three of our higher-energy boundaries stood for a polycrystal. Each was taken in its easiest direction, though a real polycrystal needs the harder ones too.", "clean_boundary": {"method": "r²SCAN", "crystal": "fcc", "sigma": 13, "disorientation_deg": 27.8, "energy_J_m2": 0.94, "excess_volume_A": 0.28, "work_of_separation_J_m2": 2.81, "roomiest_hole_radius_A": 1.92, "roomiest_hole_radius_in_the_bulk_A": 1.79, "repeat_in_coincidence_cells": 1, "found_by": "A search of 692 trials on interatomic potentials, ranked by the learned PET-MAD, varied the grains' slide, the boundary's number of atoms and its repeat, at the crystal's composition. r²SCAN relaxed the lowest candidates, and this is the lowest of those that ended soundly, or the simplest that ties with it. Another form lies within 3% of its energy."}, "in_the_perfect_crystal": [{"defect": "the Cu vacancy", "searched": {"PET-MAD": {"starts": 5, "forms": 1, "paths": 1}, "r²SCAN": {"forms": 1, "paths": 1}}, "forms": [{"form": "A", "emptiest_Cu_site_before_it_was_emptied": {"neighbours_A": {"Cu": [2.53, 2.53, 2.53, 2.53, 2.53, 2.53, 2.53, 2.53, 2.53, 2.53, 2.53, 2.53]}, "next_atom_beyond_those_A": 3.58, "Voronoi_volume_A3": 11.4}, "nearest_atom_to_that_site_now_A": 2.5, "over_the_lowest_form_eV": {"r²SCAN": 0.0}}], "formation_energy_eV": {"r²SCAN": 1.16, "PBEsol": 1.26, "RPBE": 1.01}, "main_hops": [{"hop": 1, "between_forms": ["A", "A"], "atoms_that_move_A": [["Cu", 2.47]], "Cu_at_the_top": {"neighbours_A": {"Cu": [2.34, 2.34, 2.34, 2.34, 2.71, 2.72, 2.72, 2.72]}, "next_atom_beyond_those_A": 3.31, "Voronoi_volume_A3": 14.4, "Bader_charge_e": 0.08}, "top_over_its_two_ends_eV": {"r²SCAN": [0.8, 0.8]}, "top_over_the_lowest_form_eV": {"r²SCAN": 0.8}}], "lowest_route_in_any_direction": {"hops_in_a_repeat": 1, "repeat_A": 2.53, "highest_hop": 1, "migration_barrier_eV": {"r²SCAN": 0.8, "PBEsol": 0.81, "RPBE": 0.69}}}, {"defect": "the Cu interstitial", "searched": {"PET-MAD": {"starts": 36, "forms": 2, "paths": 381}, "r²SCAN": {"forms": 1, "paths": 1, "further_tops_looked_at": 4}}, "forms": [{"form": "A", "Cu_atom_farthest_off_a_site": {"neighbours_A": {"Cu": [2.1, 2.23, 2.23, 2.23, 2.23, 2.5, 2.64, 2.64, 2.64, 2.64]}, "next_atom_beyond_those_A": 3.61, "Voronoi_volume_A3": 10.1, "from_the_nearest_Cu_site_A": 1.05, "Bader_charge_e": -0.12}, "host_atoms_well_off_their_sites": 2, "over_the_lowest_form_eV": {"r²SCAN": 0.0}}], "formation_energy_eV": {"r²SCAN": 3.5, "PBEsol": 3.62, "RPBE": 3.05}, "main_hops": [{"hop": 1, "between_forms": ["A", "A"], "atoms_that_move_A": [["Cu", 1.7], ["Cu", 1.7], ["Cu", 1.02], ["Cu", 1.01]], "Cu_at_the_top": {"neighbours_A": {"Cu": [2.13, 2.14, 2.21, 2.21, 2.32, 2.32, 2.59, 2.59]}, "next_atom_beyond_those_A": 3.11, "Voronoi_volume_A3": 10.1, "Bader_charge_e": -0.12}, "top_over_its_two_ends_eV": {"r²SCAN": [0.13, 0.13]}, "top_over_the_lowest_form_eV": {"r²SCAN": 0.13}}], "lowest_route_in_any_direction": {"hops_in_a_repeat": 2, "repeat_A": 7.15, "highest_hop": 1, "migration_barrier_eV": {"r²SCAN": 0.13, "PBEsol": 0.14, "RPBE": 0.12}}}], "at_the_boundary": [{"defect": "the Cu vacancy", "searched": {"PET-MAD": {"starts": 46, "forms": 10, "paths": 60}, "r²SCAN": {"forms": 8, "paths": 2}}, "forms": [{"form": "A", "emptiest_Cu_site_before_it_was_emptied": {"height_A": 0.0, "neighbours_A": {"Cu": [2.29, 2.29, 2.42, 2.42, 2.43, 2.47, 2.49, 2.5, 2.5]}, "next_atom_beyond_those_A": 3.2, "Voronoi_volume_A3": 11.4}, "nearest_atom_to_that_site_now_A": 1.84, "over_the_lowest_form_eV": {"r²SCAN": 0.0}}, {"form": "B", "emptiest_Cu_site_before_it_was_emptied": {"height_A": 1.17, "neighbours_A": {"Cu": [2.33, 2.43, 2.43, 2.45, 2.46, 2.5, 2.54, 2.56, 2.57, 2.61, 2.64]}, "next_atom_beyond_those_A": 3.42, "Voronoi_volume_A3": 11.5}, "nearest_atom_to_that_site_now_A": 2.04, "over_the_lowest_form_eV": {"r²SCAN": 0.67}}, {"form": "C", "emptiest_Cu_site_before_it_was_emptied": {"height_A": 3.51, "neighbours_A": {"Cu": [2.43, 2.49, 2.49, 2.5, 2.5, 2.5, 2.5, 2.54, 2.55, 2.57, 2.59, 2.63]}, "next_atom_beyond_those_A": 3.53, "Voronoi_volume_A3": 11.3}, "nearest_atom_to_that_site_now_A": 2.28, "over_the_lowest_form_eV": {"r²SCAN": 0.92}}, {"form": "D", "emptiest_Cu_site_before_it_was_emptied": {"height_A": 3.8, "neighbours_A": {"Cu": [2.48, 2.51, 2.52, 2.52, 2.52, 2.53, 2.53, 2.54, 2.54, 2.54, 2.58, 2.58]}, "next_atom_beyond_those_A": 3.45, "Voronoi_volume_A3": 11.5}, "nearest_atom_to_that_site_now_A": 2.14, "over_the_lowest_form_eV": {"r²SCAN": 0.98}}], "formation_energy_eV": {"r²SCAN": 0.17, "PBEsol": 0.18, "RPBE": 0.13}, "main_hops": [{"hop": 1, "between_forms": ["A", "B"], "atoms_that_move_A": [["Cu", 2.53]], "Cu_at_the_top": {"height_A": 0.22, "neighbours_A": {"Cu": [2.25, 2.25, 2.37, 2.42, 2.47, 2.56, 2.57, 2.76]}, "next_atom_beyond_those_A": 3.11, "Voronoi_volume_A3": 13.0, "Bader_charge_e": -0.02}, "top_over_its_two_ends_eV": {"r²SCAN": [0.78, 0.11]}, "top_over_the_lowest_form_eV": {"r²SCAN": 0.78}}, {"hop": 2, "between_forms": ["B", "A"], "atoms_that_move_A": [["Cu", 2.35], ["Cu", 2.31], ["Cu", 1.85]], "Cu_at_the_top": {"height_A": 2.18, "neighbours_A": {"Cu": [2.33, 2.37, 2.38, 2.39, 2.61, 2.64, 2.64, 2.64, 2.68, 2.72]}, "next_atom_beyond_those_A": 3.06, "Voronoi_volume_A3": 12.4, "Bader_charge_e": -0.0}, "top_over_its_two_ends_eV": {"r²SCAN": [0.28, 0.95]}, "top_over_the_lowest_form_eV": {"r²SCAN": 0.95}}], "lowest_route_along_[-111]": {"hops_in_a_repeat": 2, "repeat_A": {"[-111]": 2.06, "[2-57]": 5.26}, "highest_hop": 2, "migration_barrier_eV": {"r²SCAN": 0.95, "PBEsol": 1.0, "RPBE": 0.83}}, "lowest_route_along_[2-57]": {"hops_in_a_repeat": 2, "repeat_A": {"[-111]": 2.06, "[2-57]": 5.26}, "highest_hop": 2, "migration_barrier_eV": {"r²SCAN": 0.95, "PBEsol": 1.0, "RPBE": 0.83}}}, {"defect": "the Cu interstitial", "searched": {"PET-MAD": {"starts": 135, "forms": 4, "paths": 36}, "r²SCAN": {"forms": 3, "paths": 2, "further_tops_looked_at": 3}}, "forms": [{"form": "A", "Cu_atom_farthest_off_a_site": {"height_A": 1.12, "neighbours_A": {"Cu": [2.23, 2.31, 2.39, 2.41, 2.44, 2.45, 2.52, 2.52, 2.56, 2.73]}, "next_atom_beyond_those_A": 3.26, "Voronoi_volume_A3": 11.3, "from_the_nearest_Cu_site_A": 1.16, "Bader_charge_e": -0.05}, "host_atoms_well_off_their_sites": 2, "over_the_lowest_form_eV": {"r²SCAN": 0.0}}, {"form": "B", "Cu_atom_farthest_off_a_site": {"height_A": 0.04, "neighbours_A": {"Cu": [2.23, 2.26, 2.29, 2.32, 2.33, 2.37, 2.44, 2.5, 2.65, 2.73]}, "next_atom_beyond_those_A": 3.46, "Voronoi_volume_A3": 10.4, "from_the_nearest_Cu_site_A": 1.77, "Bader_charge_e": -0.12}, "host_atoms_well_off_their_sites": 1, "over_the_lowest_form_eV": {"r²SCAN": 0.73}}, {"form": "C", "Cu_atom_farthest_off_a_site": {"height_A": 0.01, "neighbours_A": {"Cu": [2.26, 2.26, 2.26, 2.33, 2.34, 2.34, 2.46, 2.48, 2.58, 2.6]}, "next_atom_beyond_those_A": 3.52, "Voronoi_volume_A3": 10.2, "from_the_nearest_Cu_site_A": 1.83, "Bader_charge_e": -0.13}, "host_atoms_well_off_their_sites": 1, "over_the_lowest_form_eV": {"r²SCAN": 0.75}}], "formation_energy_eV": {"r²SCAN": 0.12, "PBEsol": 0.14, "RPBE": 0.13}, "main_hops": [{"hop": 1, "between_forms": ["A", "B"], "atoms_that_move_A": [["Cu", 2.84]], "Cu_at_the_top": {"height_A": 0.19, "neighbours_A": {"Cu": [2.19, 2.24, 2.28, 2.34, 2.42, 2.44, 2.58]}, "next_atom_beyond_those_A": 2.77, "Voronoi_volume_A3": 11.8, "Bader_charge_e": -0.04}, "top_over_its_two_ends_eV": {"r²SCAN": [0.94, 0.21]}, "top_over_the_lowest_form_eV": {"r²SCAN": 0.94}}, {"hop": 2, "between_forms": ["A", "B"], "atoms_that_move_A": [["Cu", 2.33], ["Cu", 2.18], ["Cu", 1.73], ["Cu", 1.09]], "Cu_at_the_top": {"height_A": 2.19, "neighbours_A": {"Cu": [2.27, 2.28, 2.36, 2.37, 2.38, 2.49, 2.54, 2.68, 2.78]}, "next_atom_beyond_those_A": 2.9, "Voronoi_volume_A3": 11.7, "Bader_charge_e": -0.04}, "top_over_its_two_ends_eV": {"r²SCAN": [1.0, 0.27]}, "top_over_the_lowest_form_eV": {"r²SCAN": 1.0}}], "lowest_route_along_[-111]": {"hops_in_a_repeat": 2, "repeat_A": {"[-111]": 2.06, "[2-57]": 5.26}, "highest_hop": 2, "migration_barrier_eV": {"r²SCAN": 1.0, "PBEsol": 1.06, "RPBE": 0.87}}, "lowest_route_along_[2-57]": {"hops_in_a_repeat": 2, "repeat_A": {"[-111]": 2.06, "[2-57]": 5.26}, "highest_hop": 2, "migration_barrier_eV": {"r²SCAN": 1.0, "PBEsol": 1.06, "RPBE": 0.87}}}], "result": {"in the perfect crystal": {"carried_in_r²SCAN_by": "the Cu vacancy", "activation_energy_eV": {"r²SCAN": 1.96, "PBEsol": 2.07, "RPBE": 1.69}}, "along [-111]": {"carried_in_r²SCAN_by": "the Cu vacancy", "activation_energy_eV": {"r²SCAN": 1.12, "PBEsol": 1.18, "RPBE": 0.96}}, "along [2-57]": {"carried_in_r²SCAN_by": "the Cu vacancy", "activation_energy_eV": {"r²SCAN": 1.12, "PBEsol": 1.18, "RPBE": 0.96}}, "easiest_direction_less_the_perfect_crystal_eV": {"r²SCAN": -0.84, "PBEsol": -0.89, "RPBE": -0.73}, "agreement": "The methods agree on the sign. In r²SCAN, PBEsol and RPBE the activation energy is lower along the boundary. They span 0.16 eV, or 18% of the largest.", "log10_rates": {"about": "The common logarithm of (kT/h) exp(−E/kT), per second, with that activation energy as E. The prefactor is assumed, and entropies and correlation are left out, so it may be off by a few powers of ten.", "at_100_C": {"easiest direction": {"r²SCAN": -2.2, "PBEsol": -3.0, "RPBE": -0.1, "spread": 2.9}, "perfect crystal": {"r²SCAN": -13.6, "PBEsol": -15.1, "RPBE": -9.9, "spread": 5.2}}, "at_400_C": {"easiest direction": {"r²SCAN": 4.8, "PBEsol": 4.3, "RPBE": 6.0, "spread": 1.7}, "perfect crystal": {"r²SCAN": -1.5, "PBEsol": -2.4, "RPBE": 0.5, "spread": 2.9}}}}, "structures": {"of": "the Cu vacancy, at the boundary, relaxed in r²SCAN", "cell_A": [[8.2576, 5.2632, 0.0], [-2.0644, 10.5264, 0.0], [0.0, 0.0, 24.3957]], "boundary_at_z_A": 12.2, "symbols": "Cu Cu Cu Cu Cu Cu Cu Cu Cu Cu Cu Cu Cu Cu Cu Cu Cu Cu Cu Cu Cu Cu Cu Cu Cu Cu Cu Cu Cu Cu Cu Cu Cu Cu Cu Cu Cu Cu Cu Cu Cu Cu Cu Cu Cu Cu Cu Cu Cu Cu Cu Cu Cu Cu Cu Cu Cu Cu Cu Cu Cu Cu Cu Cu Cu Cu Cu Cu Cu Cu Cu Cu Cu Cu Cu Cu Cu Cu Cu Cu Cu Cu Cu Cu Cu Cu Cu Cu Cu Cu Cu Cu Cu Cu Cu Cu Cu Cu Cu Cu Cu Cu Cu Cu Cu Cu Cu Cu Cu Cu Cu Cu Cu Cu Cu Cu Cu Cu Cu Cu Cu Cu Cu Cu Cu Cu Cu Cu Cu Cu Cu Cu Cu Cu Cu Cu Cu Cu Cu Cu Cu Cu Cu Cu Cu Cu Cu Cu Cu Cu Cu Cu Cu Cu Cu Cu Cu Cu Cu Cu Cu Cu Cu Cu Cu Cu Cu Cu Cu Cu Cu Cu Cu Cu Cu Cu Cu Cu Cu Cu Cu Cu Cu Cu Cu Cu Cu Cu Cu Cu Cu Cu Cu Cu Cu Cu Cu Cu Cu Cu Cu Cu Cu", "lowest_form_A": [[6.18, 1.46, 0.0], [4.1, 2.84, 0.0], [1.8, 4.2, 0.0], [1.98, 0.0, 0.0], [4.14, 0.5, 1.17], [2.09, 2.03, 1.32], [6.15, 3.35, 1.59], [6.15, 3.35, 22.8], [2.09, 2.03, 23.08], [4.14, 0.5, 23.23], [8.25, 6.72, 0.0], [6.16, 8.1, 0.0], [3.86, 9.46, 0.0], [4.05, 5.27, 0.0], [6.21, 5.77, 1.17], [4.15, 7.3, 1.32], [8.21, 8.61, 1.59], [8.21, 8.61, 22.8], [4.15, 7.3, 23.08], [6.21, 5.77, 23.23], [10.31, 11.99, 0.0], [8.23, 13.37, 0.0], [5.92, 14.73, 0.0], [6.11, 10.53, 0.0], [8.27, 11.03, 1.17], [6.22, 12.56, 1.32], [10.28, 13.88, 1.59], [10.28, 13.88, 22.8], [6.22, 12.56, 23.08], [8.27, 11.03, 23.23], [4.13, 4.71, 2.22], [6.24, 0.91, 2.4], [4.14, 2.34, 2.76], [2.02, 3.76, 3.08], [6.21, 5.16, 3.52], [2.08, 1.34, 3.81], [6.19, 2.74, 4.15], [4.11, 4.14, 4.57], [6.2, 0.31, 4.88], [4.13, 1.72, 5.22], [2.04, 3.14, 5.58], [6.18, 4.56, 5.94], [2.05, 0.72, 6.27], [6.19, 2.13, 6.64], [4.1, 3.54, 6.99], [2.04, 4.96, 7.34], [4.13, 1.13, 7.64], [2.05, 2.53, 8.07], [6.16, 3.94, 8.39], [2.02, 0.12, 8.7], [6.21, 1.52, 9.14], [4.1, 2.93, 9.45], [2.01, 4.35, 9.8], [4.1, 0.57, 9.98], [2.08, 1.94, 10.64], [6.13, 3.26, 10.88], [4.06, 4.78, 11.04], [6.21, 5.29, 12.2], [4.12, 2.47, 12.19], [6.43, 1.09, 12.18], [4.06, 4.78, 13.37], [6.13, 3.25, 13.52], [2.08, 1.93, 13.74], [4.09, 0.56, 14.42], [2.0, 4.34, 14.6], [4.1, 2.92, 14.95], [6.21, 1.51, 15.26], [2.02, 0.11, 15.7], [6.15, 3.93, 16.0], [2.04, 2.52, 16.32], [4.12, 1.12, 16.76], [2.04, 4.95, 17.05], [4.1, 3.53, 17.41], [6.19, 2.13, 17.76], [2.05, 0.71, 18.12], [6.18, 4.55, 18.45], [2.04, 3.13, 18.82], [4.13, 1.72, 19.18], [6.2, 0.31, 19.51], [4.11, 4.14, 19.83], [6.19, 2.73, 20.25], [2.08, 1.34, 20.59], [6.2, 5.16, 20.87], [2.02, 3.76, 21.32], [4.14, 2.34, 21.64], [6.24, 0.9, 21.99], [4.13, 4.7, 22.18], [6.2, 9.98, 2.23], [8.3, 6.17, 2.4], [6.2, 7.61, 2.76], [4.09, 9.02, 3.09], [8.27, 10.42, 3.53], [4.14, 6.61, 3.82], [8.25, 8.01, 4.16], [6.18, 9.41, 4.59], [8.26, 5.58, 4.88], [6.2, 7.0, 5.23], [4.11, 8.4, 5.6], [8.25, 9.82, 5.98], [4.12, 5.99, 6.27], [8.26, 7.42, 6.66], [6.18, 8.82, 7.03], [4.11, 10.23, 7.36], [6.19, 6.41, 7.65], [4.11, 7.8, 8.09], [8.22, 9.24, 8.48], [4.09, 5.38, 8.69], [8.27, 6.8, 9.18], [6.16, 8.21, 9.48], [4.06, 9.64, 9.82], [6.16, 5.83, 9.99], [4.14, 7.19, 10.65], [8.2, 8.59, 10.94], [6.16, 10.05, 11.06], [10.24, 9.15, 12.2], [4.11, 9.11, 12.2], [6.19, 7.72, 12.19], [8.47, 6.36, 12.17], [6.16, 10.04, 13.34], [8.2, 8.57, 13.45], [4.14, 7.18, 13.74], [6.15, 5.82, 14.42], [4.05, 9.63, 14.58], [6.16, 8.2, 14.91], [8.27, 6.79, 15.22], [4.09, 5.38, 15.71], [8.22, 9.23, 15.92], [4.1, 7.79, 16.3], [6.19, 6.4, 16.75], [4.11, 10.22, 17.03], [6.17, 8.82, 17.37], [8.25, 7.41, 17.73], [4.12, 5.98, 18.12], [8.24, 9.82, 18.41], [4.11, 8.4, 18.8], [6.2, 7.0, 19.16], [8.26, 5.58, 19.52], [6.18, 9.41, 19.8], [8.25, 8.0, 20.24], [4.14, 6.6, 20.58], [8.27, 10.42, 20.86], [4.09, 9.02, 21.31], [6.2, 7.61, 21.63], [8.3, 6.17, 22.0], [6.2, 9.97, 22.17], [8.26, 15.23, 2.22], [10.37, 11.44, 2.4], [8.27, 12.86, 2.78], [6.16, 14.29, 3.08], [10.34, 15.67, 3.52], [6.21, 11.87, 3.83], [10.32, 13.26, 4.16], [8.24, 14.66, 4.58], [10.33, 10.84, 4.88], [8.26, 12.25, 5.27], [6.17, 13.68, 5.59], [10.31, 15.06, 5.96], [6.2, 11.26, 6.31], [10.31, 12.64, 6.67], [8.23, 14.06, 7.02], [6.16, 15.51, 7.35], [8.27, 11.64, 7.77], [6.18, 13.08, 8.08], [10.28, 14.44, 8.42], [6.2, 10.68, 8.75], [10.33, 12.01, 9.2], [8.22, 13.42, 9.51], [6.12, 14.91, 9.81], [8.35, 11.08, 10.42], [6.2, 12.46, 10.62], [10.26, 13.78, 10.9], [8.21, 15.31, 11.04], [10.36, 15.83, 12.2], [6.16, 14.36, 12.2], [8.22, 12.93, 12.19], [10.44, 11.59, 12.18], [8.2, 15.3, 13.36], [10.26, 13.77, 13.49], [6.2, 12.44, 13.77], [8.35, 11.07, 13.95], [6.11, 14.9, 14.59], [8.21, 13.4, 14.88], [10.33, 12.0, 15.19], [6.2, 10.67, 15.65], [10.27, 14.43, 15.98], [6.17, 13.07, 16.32], [8.27, 11.63, 16.62], [6.16, 15.5, 17.05], [8.23, 14.05, 17.38], [10.31, 12.64, 17.72], [6.2, 11.25, 18.09], [10.31, 15.06, 18.44], [6.17, 13.67, 18.81], [8.26, 12.24, 19.13], [10.33, 10.83, 19.52], [8.24, 14.66, 19.81], [10.32, 13.25, 20.24], [6.21, 11.87, 20.56], [10.34, 15.67, 20.87], [6.15, 14.29, 21.31], [8.26, 12.86, 21.62], [10.37, 11.43, 22.0], [8.26, 15.22, 22.18]], "top_of_the_easiest_route_A": [[6.18, 1.46, 0.0], [4.1, 2.84, 0.0], [1.8, 4.2, 0.0], [1.98, 0.0, 0.0], [4.14, 0.5, 1.17], [2.09, 2.03, 1.32], [6.15, 3.35, 1.59], [6.15, 3.35, 22.8], [2.09, 2.03, 23.08], [4.14, 0.5, 23.23], [8.25, 6.72, 0.0], [6.16, 8.1, 0.0], [3.86, 9.46, 0.0], [4.05, 5.27, 0.0], [6.21, 5.77, 1.17], [4.15, 7.3, 1.32], [8.21, 8.61, 1.59], [8.21, 8.61, 22.8], [4.15, 7.3, 23.08], [6.21, 5.77, 23.23], [10.31, 11.99, 0.0], [8.23, 13.37, 0.0], [5.92, 14.73, 0.0], [6.11, 10.53, 0.0], [8.27, 11.03, 1.17], [6.22, 12.56, 1.32], [10.28, 13.88, 1.59], [10.28, 13.88, 22.8], [6.22, 12.56, 23.08], [8.27, 11.03, 23.23], [4.12, 4.71, 2.22], [6.23, 0.91, 2.4], [4.12, 2.35, 2.76], [2.01, 3.76, 3.09], [6.19, 5.16, 3.53], [2.05, 1.35, 3.82], [6.16, 2.75, 4.15], [4.08, 4.16, 4.59], [6.16, 0.32, 4.87], [4.1, 1.75, 5.23], [2.01, 3.15, 5.61], [6.13, 4.56, 5.97], [2.01, 0.75, 6.3], [6.15, 2.16, 6.64], [4.06, 3.58, 7.04], [1.97, 4.97, 7.34], [4.09, 1.18, 7.64], [2.05, 2.59, 8.15], [6.04, 3.9, 8.48], [1.98, 0.18, 8.71], [6.2, 1.54, 9.07], [4.05, 3.65, 10.35], [1.87, 4.47, 9.84], [4.07, 1.04, 10.02], [1.97, 1.96, 10.6], [6.21, 2.98, 11.02], [6.34, 5.14, 12.07], [2.09, 3.78, 12.16], [4.15, 2.24, 12.37], [6.45, 0.9, 12.5], [4.17, 4.71, 13.06], [6.24, 3.22, 13.54], [2.12, 1.9, 13.83], [4.21, 0.53, 14.28], [2.11, 4.35, 14.55], [4.17, 2.92, 14.89], [6.28, 1.47, 15.25], [2.12, 0.1, 15.69], [6.23, 3.9, 15.99], [2.11, 2.52, 16.32], [4.19, 1.11, 16.7], [2.1, 4.94, 17.04], [4.16, 3.52, 17.37], [6.24, 2.1, 17.75], [2.11, 0.71, 18.11], [6.23, 4.52, 18.45], [2.09, 3.13, 18.81], [4.17, 1.72, 19.15], [6.23, 0.29, 19.53], [4.14, 4.13, 19.81], [6.21, 2.72, 20.25], [2.1, 1.33, 20.58], [6.23, 5.14, 20.87], [2.04, 3.75, 21.31], [4.15, 2.33, 21.63], [6.25, 0.89, 22.0], [4.14, 4.7, 22.18], [6.18, 9.97, 2.22], [8.3, 6.17, 2.41], [6.19, 7.6, 2.76], [4.07, 9.03, 3.08], [8.24, 10.42, 3.52], [4.12, 6.61, 3.82], [8.23, 8.0, 4.16], [6.14, 9.41, 4.58], [8.23, 5.58, 4.89], [6.16, 7.0, 5.23], [4.07, 8.42, 5.58], [8.19, 9.81, 5.95], [4.06, 6.02, 6.29], [8.22, 7.4, 6.66], [6.1, 8.8, 7.01], [4.04, 10.24, 7.35], [6.11, 6.41, 7.64], [4.02, 7.86, 8.11], [8.14, 9.18, 8.41], [4.0, 5.44, 8.72], [8.18, 6.77, 9.14], [6.0, 8.16, 9.54], [3.92, 9.74, 9.9], [6.07, 5.8, 9.94], [4.03, 6.5, 11.11], [8.13, 8.48, 10.89], [6.11, 10.01, 11.05], [8.3, 10.5, 12.13], [4.2, 8.87, 12.15], [6.25, 7.56, 12.24], [8.54, 6.29, 12.3], [6.24, 9.94, 13.37], [8.28, 8.49, 13.52], [4.22, 7.1, 13.81], [6.26, 5.76, 14.31], [4.15, 9.58, 14.57], [6.23, 8.12, 14.95], [8.33, 6.74, 15.26], [4.18, 5.33, 15.61], [8.3, 9.17, 15.99], [4.17, 7.77, 16.33], [6.24, 6.34, 16.71], [4.17, 10.2, 17.05], [6.22, 8.77, 17.4], [8.3, 7.37, 17.75], [4.17, 5.96, 18.09], [8.29, 9.79, 18.45], [4.15, 8.38, 18.81], [6.23, 6.96, 19.16], [8.3, 5.56, 19.52], [6.21, 9.38, 19.82], [8.28, 7.98, 20.25], [4.16, 6.59, 20.57], [8.29, 10.41, 20.88], [4.11, 9.01, 21.31], [6.22, 7.59, 21.63], [8.32, 6.16, 22.0], [6.2, 9.96, 22.18], [8.25, 15.24, 2.22], [10.36, 11.44, 2.4], [8.25, 12.87, 2.76], [6.14, 14.29, 3.08], [10.31, 15.69, 3.53], [6.18, 11.87, 3.81], [10.29, 13.28, 4.15], [8.21, 14.68, 4.59], [10.28, 10.85, 4.88], [8.22, 12.27, 5.22], [6.14, 13.68, 5.59], [10.26, 15.1, 5.96], [6.13, 11.25, 6.28], [10.26, 12.71, 6.64], [8.19, 14.1, 7.02], [6.1, 15.48, 7.38], [8.18, 11.67, 7.61], [6.14, 13.08, 8.09], [10.22, 14.56, 8.52], [6.08, 10.62, 8.7], [10.25, 12.07, 9.04], [8.19, 13.47, 9.47], [6.07, 14.89, 9.87], [8.15, 11.11, 9.94], [6.24, 12.4, 10.66], [10.34, 13.46, 10.96], [8.29, 15.31, 11.0], [10.51, 15.62, 11.99], [6.28, 14.3, 12.22], [8.3, 12.93, 12.26], [10.4, 11.5, 12.74], [8.33, 15.29, 13.34], [10.36, 13.8, 13.56], [6.3, 12.39, 13.81], [8.33, 11.06, 14.38], [6.22, 14.86, 14.6], [8.3, 13.44, 14.94], [10.4, 12.03, 15.3], [6.24, 10.6, 15.7], [10.36, 14.46, 15.99], [6.24, 13.03, 16.33], [8.31, 11.63, 16.75], [6.23, 15.46, 17.06], [8.29, 14.05, 17.4], [10.36, 12.64, 17.76], [6.23, 11.22, 18.13], [10.36, 15.07, 18.44], [6.22, 13.64, 18.82], [8.3, 12.24, 19.17], [10.36, 10.82, 19.52], [8.27, 14.66, 19.82], [10.34, 13.25, 20.25], [6.23, 11.85, 20.59], [10.36, 15.68, 20.87], [6.17, 14.28, 21.32], [8.28, 12.86, 21.64], [10.38, 11.42, 22.0], [8.27, 15.23, 22.18]]}, "run_times": ["search for forms and paths on the learned potential PET-MAD, 2 runs (203 to 205 atoms): 2,274 to 3,088 s each on 16 vCPUs (AMD EPYC).", "r²SCAN relaxations of forms, paths and saddles in the DFT code, 12 runs (203 to 205 atoms): 208 to 3,590 s each on 16 vCPUs (AMD EPYC, Intel Xeon).", "search for forms and paths on the learned potential PET-MAD, 11 runs (107 to 205 atoms): 3 to 1,938 s each on 8 vCPUs (AMD EPYC).", "r²SCAN single point, with a search for lower electronic states, in the DFT code, 15 runs (107 to 205 atoms): 30 to 58 s each on one H200.", "PBEsol stresses of the perfect crystal, for its lattice, in the DFT code (1 atoms): 4 s on 16 vCPUs (AMD EPYC).", "PBEsol single point, with a search for lower electronic states, in the DFT code, 5 runs (203 to 205 atoms): 27 to 31 s each on one H200.", "RPBE stresses of the perfect crystal, for its lattice, in the DFT code (1 atoms): 5 s on 16 vCPUs (AMD EPYC).", "RPBE single point, with a search for lower electronic states, in the DFT code, 5 runs (203 to 205 atoms): 27 to 30 s each on one H200.", "r²SCAN relaxations of forms, paths and saddles in the DFT code, 5 runs (107 to 109 atoms): 63 to 643 s each on 8 vCPUs (AMD EPYC).", "PBEsol single point, with a search for lower electronic states, in the DFT code, 5 runs (107 to 109 atoms): 311 to 353 s each on 8 vCPUs (AMD EPYC).", "RPBE single point, with a search for lower electronic states, in the DFT code, 5 runs (107 to 109 atoms): 325 to 378 s each on 8 vCPUs (AMD EPYC).", "r²SCAN single point, with a search for lower electronic states, in the DFT code (109 atoms): 38 s on one H100.", "r²SCAN single point, with a search for lower electronic states, in the DFT code (108 atoms): 371 s on 16 vCPUs (AMD EPYC)."]}